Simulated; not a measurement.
{"formula": "Sr13Ni2", "space_group": "P-1", "property": "orbital make-up of the electronic states", "method": {"name": "r²SCAN, with Löwdin's projections of the states", "program": "our DFT code", "known_error": "In our tests on 61 crystals, our DFT code and VASP agreed within 0.05 eV on a centre and 1 point on a share nine times in ten, but another choice of orbitals often changes a share by 10 to 60% of itself, and typically moves a centre by 0.1 eV, or by 0.3 for an early metal's d and 0.7 for a metal's p."}, "notes": ["Our DFT code projects the states on free atoms' orbitals, made orthogonal by Löwdin's method, and our own script averages over energy, so counts and shares are approximate."], "caution": "Some of these results are doubtful; see the notes after them.", "structure": {"cell": {"a": 7.468, "b": 9.624, "c": 11.356, "alpha": 115.05, "beta": 90.41, "gamma": 97.3}, "sites": [["Sr", "1a", 0, 0, 0], ["Sr", "2i", 0.0824, 0.4516, 0.3049], ["Sr", "2i", 0.1407, 0.9191, 0.6194], ["Sr", "2i", 0.2324, 0.3869, 0.9205], ["Sr", "2i", 0.3046, 0.8544, 0.2317], ["Sr", "2i", 0.3781, 0.3012, 0.5299], ["Sr", "2i", 0.4737, 0.7713, 0.8421], ["Ni", "2i", 0.1918, 0.1523, 0.2673]], "relaxed_in": "r²SCAN", "starting_structure": "a guess, made by putting other elements into another crystal's structure, and relaxing or resizing it with learned potentials"}, "values": {"filled_shells": null, "shares_at_the_fermi_level_percent": null}, "ground_state": {"method": "r²SCAN", "program": "our DFT code", "energy_above_hull_meV_per_atom": 16, "magnetic_order": "ferromagnetic", "kind_of_order_is_decided_in_this_method": false}, "notes_on_the_results": {"notes": ["A run for this analysis departs from the ground state's: a moment differs by 0.76 μB. So one of the two isn't converged, or they are in different states. For that reason its figures, which follow, don't count as the crystal's values. Filled states per atom, of the shells that this analysis covers, with their centre, and in brackets their mean energies around the 10% and the 90% mark: Ni 3d, 9.2 electrons at −1.45 eV (−1.54 to −1.27). Energies are from the Fermi level, and states are counted down to −12 eV. A shell may have gaps between its marks, and a little weight in a distant band can pull either one far out.", "A run for this analysis departs from the ground state's: a moment differs by 0.76 μB. So one of the two isn't converged, or they are in different states. For that reason its figures, which follow, don't count as the crystal's values. States at the Fermi level, per eV and per atom of each element: Sr 4d 0.545 and Ni 3d 0.073. So the states there are 75% Sr 4d, 2% Ni 3d and 24% in other orbitals. The d shell of Sr is wide enough to take in part of its neighbours' states, so its share can be too high. All the states, of both spins, per eV and atom: 0.632 at the Fermi level. Below it they average 0.776 over 0.3 eV and 1.358 over 1.5 eV, and above it 0.910 and 1.457. Within 1.5 eV of the Fermi level, and averaged over about 0.1 eV, that density is highest (5.83) at −1.45 eV, and stays above half of that from −1.58 to −1.32 eV, which reaches beyond those 1.5 eV. It is lowest (0.63) at the Fermi level.", "The remaining notes are on the crystal's structure and ground state.", "The magnetic order is undecided, since a rougher run with opposed spins, which are slight within the atomic spheres, ended near or below parallel spins and wasn't followed up. DFT often gives a metal weak moments that the real one lacks, so this one's may not be real."]}, "run_times": {"this_property": ["Our DFT code, r²SCAN single point with density of states, 6 runs (15 atoms, 504-point k-mesh for the density of states, spin-polarised): from 14 min (80 k-points) to 73 min (336 k-points) on 16 vCPUs (AMD EPYC), summing to 4.8 h.", "Our DFT code, r²SCAN single point with density of states, 2 runs (15 atoms, 80 k-points, 504-point k-mesh for the density of states, spin-polarised): 6.7 to 8.0 min each on 32 vCPUs (AMD EPYC).", "Together these used 84 vCPU-hours.", "Of these, the runs added for the analysis of the shells (methods run: r²SCAN) used 39 vCPU-hours.", "Of these, the runs added for the analysis of the Fermi level (methods run: r²SCAN) used 45 vCPU-hours.", "A calculation may also rest on runs that weren't added for it."]}}